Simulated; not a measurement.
{"series": "Wet etching of Si(GeH₃)(OH)₂–GeH₃ by water", "what_changes": "the number of explicit waters", "about": "These values are gathered from the members' own records, and the series may have further members that aren't given here. A pair of members is compared in the methods that have both. The methods disagree on it if two put it in opposite orders, each by more than any stated margin, and it's otherwise too close to tell if one is within that margin. Signs are counted likewise. A percentage is null where the mean size is within the margin. Agreement between methods doesn't show that they're right.", "quantities": [{"quantity": "the free-energy barrier at 25 °C, in kJ/mol, as the largest rise from the separate reactants, their complex or an intermediate", "methods_and_checks": ["Each cluster is a free molecule, whose name gives the bond that breaks after a dash, or as atoms 1 and 2 of its SMILES, and one step's rate isn't a film's etch rate. The functionals' values are def2-TZVPD single points by PySCF 2.15.1, in SMD water unless another continuum is named, on B3LYP-D4's structures, which a learned potential proposed, and with B3LYP-D4's vibrations. Any CCSD(T) is Psi4 1.11's DLPNO, with MP2's correction to the basis limit and ωB97M-V's solvation. The separate reactants are the cluster alone, and the etchant with its waters, each at 1 mol/L but for water, which is pure. Every method's barrier is along the path whose top is the lowest found by ωB97M-V, though it may start from a minimum beside that path, and every method's highest free energy is on that same path, which needn't be the lowest by the other methods. These calculations missed their check against measurements. ωB97M-V's barriers are 13 kJ/mol (17%) off on average for molecules in water, and order 49 of 53 clearly different pairs rightly, but its differences are about as far off as the measured ones are large. Against films' etch rates it's 27 kJ/mol (30%) off for Si, Ge and their compounds, and 44 (54%) too low for metals' oxides. It orders only 24 of 35 clear pairs of films rightly, and wrongly makes nitride faster than silica in dilute HF, and Ge slower than Si in H₂O₂."], "members": [{"member": "no further water molecules", "note": "Direct.", "ωB97M-V": 123.0, "PBE0-D3(BJ)": 128.1, "r²SCAN-D4": 123.1, "LC-ωPBE-D3(BJ)": 143.0, "CCSD(T)": 134.0, "ωB97M-V in C-PCM": 127.3}, {"member": "1 further water molecule", "note": "Direct.", "ωB97M-V": 87.5, "PBE0-D3(BJ)": 89.1, "r²SCAN-D4": 79.6, "LC-ωPBE-D3(BJ)": 106.0, "ωB97M-V in C-PCM": 93.7}, {"member": "2 further water molecules", "note": "Associative.", "ωB97M-V": 79.5, "PBE0-D3(BJ)": 73.8, "r²SCAN-D4": 65.9, "LC-ωPBE-D3(BJ)": 90.9, "ωB97M-V in C-PCM": 84.6}, {"member": "3 further water molecules", "note": "Associative.", "ωB97M-V": 69.8, "PBE0-D3(BJ)": 68.8, "r²SCAN-D4": 61.1, "LC-ωPBE-D3(BJ)": 85.4, "CCSD(T)": 83.1, "ωB97M-V in C-PCM": 77.4}, {"member": "4 further water molecules", "note": "Associative.", "ωB97M-V": 69.4, "PBE0-D3(BJ)": 67.1, "r²SCAN-D4": 57.3, "LC-ωPBE-D3(BJ)": 85.5, "ωB97M-V in C-PCM": 74.6}, {"member": "6 further water molecules", "note": "Associative.", "ωB97M-V": 73.7, "PBE0-D3(BJ)": 66.2, "r²SCAN-D4": 57.0, "LC-ωPBE-D3(BJ)": 84.2, "ωB97M-V in C-PCM": 78.6}], "agreement": {"margin": 4.0, "all methods": {"on_each_member's_sign": {"agree": 6, "disagree": 0}, "on_each_pair's_order": {"agree": 12, "disagree": 0, "too_close_to_tell": 3}}, "PBE0-D3(BJ) against ωB97M-V": {"on_each_member's_sign": {"agree": 6, "disagree": 0}, "on_each_pair's_order": {"agree": 12, "disagree": 0, "too_close_to_tell": 3}, "mean_difference": -1.63, "mean_absolute_difference_as_percent_of_the_mean_size": 4.6, "mean_absolute_difference_in_changes_between_members_as_percent_of_their_mean_size": 26.4}, "r²SCAN-D4 against ωB97M-V": {"on_each_member's_sign": {"agree": 6, "disagree": 0}, "on_each_pair's_order": {"agree": 12, "disagree": 0, "too_close_to_tell": 3}, "mean_difference": -9.82, "mean_absolute_difference_as_percent_of_the_mean_size": 11.8, "mean_absolute_difference_in_changes_between_members_as_percent_of_their_mean_size": 32.0}, "LC-ωPBE-D3(BJ) against ωB97M-V": {"on_each_member's_sign": {"agree": 6, "disagree": 0}, "on_each_pair's_order": {"agree": 12, "disagree": 0, "too_close_to_tell": 3}, "mean_difference": 15.4, "mean_absolute_difference_as_percent_of_the_mean_size": 18.3, "mean_absolute_difference_in_changes_between_members_as_percent_of_their_mean_size": 21.2}, "ωB97M-V in C-PCM against ωB97M-V": {"on_each_member's_sign": {"agree": 6, "disagree": 0}, "on_each_pair's_order": {"agree": 12, "disagree": 0, "too_close_to_tell": 3}, "mean_difference": 5.55, "mean_absolute_difference_as_percent_of_the_mean_size": 6.6, "mean_absolute_difference_in_changes_between_members_as_percent_of_their_mean_size": 6.3}, "CCSD(T) against ωB97M-V": {"on_each_member's_sign": {"agree": 2, "disagree": 0}, "on_each_pair's_order": {"agree": 1, "disagree": 0}, "mean_difference": 12.1, "mean_absolute_difference_as_percent_of_the_mean_size": 12.6, "mean_absolute_difference_in_changes_between_members_as_percent_of_their_mean_size": 4.3}}}, {"quantity": "the path's highest free energy above the separate reactants at 25 °C, in kJ/mol", "methods_and_checks": ["Each cluster is a free molecule, whose name gives the bond that breaks after a dash, or as atoms 1 and 2 of its SMILES, and one step's rate isn't a film's etch rate. The functionals' values are def2-TZVPD single points by PySCF 2.15.1, in SMD water unless another continuum is named, on B3LYP-D4's structures, which a learned potential proposed, and with B3LYP-D4's vibrations. Any CCSD(T) is Psi4 1.11's DLPNO, with MP2's correction to the basis limit and ωB97M-V's solvation. The separate reactants are the cluster alone, and the etchant with its waters, each at 1 mol/L but for water, which is pure. Every method's barrier is along the path whose top is the lowest found by ωB97M-V, though it may start from a minimum beside that path, and every method's highest free energy is on that same path, which needn't be the lowest by the other methods. These calculations missed their check against measurements. ωB97M-V's barriers are 13 kJ/mol (17%) off on average for molecules in water, and order 49 of 53 clearly different pairs rightly, but its differences are about as far off as the measured ones are large. Against films' etch rates it's 27 kJ/mol (30%) off for Si, Ge and their compounds, and 44 (54%) too low for metals' oxides. It orders only 24 of 35 clear pairs of films rightly, and wrongly makes nitride faster than silica in dilute HF, and Ge slower than Si in H₂O₂."], "members": [{"member": "no further water molecules", "ωB97M-V": 123.0, "PBE0-D3(BJ)": 128.1, "r²SCAN-D4": 123.1, "LC-ωPBE-D3(BJ)": 143.0, "CCSD(T)": 134.0, "ωB97M-V in C-PCM": 127.3}, {"member": "1 further water molecule", "ωB97M-V": 87.5, "PBE0-D3(BJ)": 89.1, "r²SCAN-D4": 79.6, "LC-ωPBE-D3(BJ)": 106.0, "ωB97M-V in C-PCM": 93.7}, {"member": "2 further water molecules", "ωB97M-V": 79.5, "PBE0-D3(BJ)": 73.8, "r²SCAN-D4": 65.9, "LC-ωPBE-D3(BJ)": 90.9, "ωB97M-V in C-PCM": 84.6}, {"member": "3 further water molecules", "ωB97M-V": 69.8, "PBE0-D3(BJ)": 68.8, "r²SCAN-D4": 61.1, "LC-ωPBE-D3(BJ)": 85.4, "CCSD(T)": 83.1, "ωB97M-V in C-PCM": 77.4}, {"member": "4 further water molecules", "ωB97M-V": 69.4, "PBE0-D3(BJ)": 67.1, "r²SCAN-D4": 57.3, "LC-ωPBE-D3(BJ)": 85.5, "ωB97M-V in C-PCM": 74.6}, {"member": "6 further water molecules", "ωB97M-V": 73.7, "PBE0-D3(BJ)": 66.2, "r²SCAN-D4": 57.0, "LC-ωPBE-D3(BJ)": 84.2, "ωB97M-V in C-PCM": 78.6}], "agreement": {"margin": 4.0, "all methods": {"on_each_member's_sign": {"agree": 6, "disagree": 0}, "on_each_pair's_order": {"agree": 12, "disagree": 0, "too_close_to_tell": 3}}, "PBE0-D3(BJ) against ωB97M-V": {"on_each_member's_sign": {"agree": 6, "disagree": 0}, "on_each_pair's_order": {"agree": 12, "disagree": 0, "too_close_to_tell": 3}, "mean_difference": -1.63, "mean_absolute_difference_as_percent_of_the_mean_size": 4.6, "mean_absolute_difference_in_changes_between_members_as_percent_of_their_mean_size": 26.4}, "r²SCAN-D4 against ωB97M-V": {"on_each_member's_sign": {"agree": 6, "disagree": 0}, "on_each_pair's_order": {"agree": 12, "disagree": 0, "too_close_to_tell": 3}, "mean_difference": -9.82, "mean_absolute_difference_as_percent_of_the_mean_size": 11.8, "mean_absolute_difference_in_changes_between_members_as_percent_of_their_mean_size": 32.0}, "LC-ωPBE-D3(BJ) against ωB97M-V": {"on_each_member's_sign": {"agree": 6, "disagree": 0}, "on_each_pair's_order": {"agree": 12, "disagree": 0, "too_close_to_tell": 3}, "mean_difference": 15.4, "mean_absolute_difference_as_percent_of_the_mean_size": 18.3, "mean_absolute_difference_in_changes_between_members_as_percent_of_their_mean_size": 21.2}, "ωB97M-V in C-PCM against ωB97M-V": {"on_each_member's_sign": {"agree": 6, "disagree": 0}, "on_each_pair's_order": {"agree": 12, "disagree": 0, "too_close_to_tell": 3}, "mean_difference": 5.55, "mean_absolute_difference_as_percent_of_the_mean_size": 6.6, "mean_absolute_difference_in_changes_between_members_as_percent_of_their_mean_size": 6.3}, "CCSD(T) against ωB97M-V": {"on_each_member's_sign": {"agree": 2, "disagree": 0}, "on_each_pair's_order": {"agree": 1, "disagree": 0}, "mean_difference": 12.1, "mean_absolute_difference_as_percent_of_the_mean_size": 12.6, "mean_absolute_difference_in_changes_between_members_as_percent_of_their_mean_size": 4.3}}}]}